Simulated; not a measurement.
{"title": "Ordered monolayers of R–SO₃H (R = octyl) on bare β-Ga₂O₃(010)", "method": "Plane-wave PAW DFT in VASP 6.6.1, at 0 K with no vibrations. rev-vdW-DF2 relaxed the structures, and r²SCAN+rVV10, optB88-vdW and BEEF-vdW are single points on those. The three vdW-DFs use VASP's recommended PAW datasets at 500 eV, and r²SCAN+rVV10 harder ones at 600 eV. The single points have real-space projectors, a dipole correction and on a metal a finer mesh of k-points than the relaxations. Smearing is Gaussian, of 0.15 eV on a metal and otherwise 0.03, and energies are extrapolated to none. At each density, rigid molecules with extended chains were packed from random starts, the learned potential PET-MAD-S with D3 relaxed and varied the best of those, and DFT relaxed the lowest few. The free molecule is the lowest of up to four conformers, with its chain extended. A second search on the potential began from the lowest arrangements of the heads and their protons that it had found with ethyl tails.", "known_errors": "This kind of calculation missed our marks against measured monolayers, each of which was compared at its measured density, or else at the one with the lowest energy per molecule. For 33 layers the change of work function was off by 0.5 to 0.6 eV (69 to 87%, by the functional), mostly too negative, which is about as poor as guessing one value. Only 8 of those were measured from a clean face, and there rev-vdW-DF2 was off by 0.4 eV (56%). The tilts of 22 were off by 23° (109%), mostly too large. The thicknesses of 13 were off by 18%, and the densities of 18 by 19%, both mostly too small. The energies are unchecked. A second, harder search of 55 random layers found a packing over 0.1 eV lower for 3 of them, by up to 0.3 eV (16%). It moved their changes of work function, which depend strongly on the packing, by about 0.14 eV (12%) on average, and by up to 1.6 eV. Finer k-points moved 16 layers' energies by at most 0.02 eV (0.3% on average). The layer is a perfect crystal with at most three molecules in its cell, on a flat face. So small a cell can space the heads unevenly, which overstates a layer's crowding. A real layer has disordered chains, domains and pinholes, and may rebuild the face, as thiolates do on Cu, Ag and Au by binding adatoms. The search started from the stated form of the head, with acidic protons free to move, so another form may be lower. No barrier to forming the layer, or to its falling apart, was calculated. The energies leave out the entropy that a gas loses on binding, and any solvent, so they don't by themselves say which density forms. ", "face": {"name": "bare β-Ga₂O₃(010)", "made": "The slab was cut from the bulk crystal, with 6 planes, of which the lowest 2 are held. Its back is bare and relaxed. It keeps the lattice constants of r²SCAN+rVV10, and was relaxed again in each layer's own cell.", "known_error": "The values are for the face as it was prepared, unless a doubt says otherwise. "}, "molecule": {"formula": "C₈H₁₈O₃S", "smiles": "OS(=O)(=O)CCCCCCCC", "R": "octyl"}, "equation": "R–SO₃H → RSO₃* + H*", "notation": "* marks what is on the face, and a negative energy is downhill from the clean face and the gas. The H* is on one of the face's anions. A tilt is from the face's normal, and the thickness runs from the clean face's highest atom to each molecule's highest, both other than H, and is averaged over the cell's molecules. The change of work function is that of the vacuum level over the face, against that under the slab. It leaves out band bending.", "layers": [{"molecules_per_nm²": 4.37, "area_per_molecule_Å²": 22.9, "molecules_in_the_cell": 3, "k_points": "2×3", "energy_of_the_equation_per_molecule_eV": {"r²SCAN+rVV10": -3.63, "optB88-vdW": -3.69}, "energy_per_area_in_rev-vdW-DF2_eV_per_nm²": -14.2, "tilt_of_each_tail_degrees": [34, 34, 37], "thickness_Å": 10.8, "gauche_bonds_within_the_cell's_tails": 0, "each_molecule's_bonds_to_the_face_Å": ["O–Ga 1.91, O–Ga 1.92", "O–Ga 2.01", "O–Ga 2.05"], "packings_relaxed_with_the_potential": 480, "DFT's_other_packings_above_it_eV_per_molecule": [0.02, 0.09]}, {"molecules_per_nm²": 2.91, "area_per_molecule_Å²": 34.4, "molecules_in_the_cell": 2, "k_points": "2×3", "energy_of_the_equation_per_molecule_eV": {"r²SCAN+rVV10": -3.83, "optB88-vdW": -3.86}, "energy_per_area_in_rev-vdW-DF2_eV_per_nm²": -10.1, "tilt_of_each_tail_degrees": [59, 57], "thickness_Å": 8.0, "gauche_bonds_within_the_cell's_tails": 0, "each_molecule's_bonds_to_the_face_Å": ["O–Ga 1.94", "O–Ga 1.89, O–Ga 1.93"], "packings_relaxed_with_the_potential": 449, "DFT's_other_packings_above_it_eV_per_molecule": [0.11, 0.11]}, {"molecules_per_nm²": 1.46, "area_per_molecule_Å²": 68.7, "molecules_in_the_cell": 1, "k_points": "2×3", "energy_of_the_equation_per_molecule_eV": {"r²SCAN+rVV10": -4.62}, "energy_per_area_in_rev-vdW-DF2_eV_per_nm²": -6.0, "tilt_of_each_tail_degrees": [90], "thickness_Å": 3.4, "gauche_bonds_within_the_cell's_tails": 0, "each_molecule's_bonds_to_the_face_Å": ["O–Ga 1.90, O–Ga 1.98"], "packings_relaxed_with_the_potential": 240, "DFT's_other_packings_above_it_eV_per_molecule": [0.22]}], "between_the_densities": {"molecules_per_nm²_with_the_lowest_energy_per_molecule": {"rev-vdW-DF2": 1.46, "r²SCAN+rVV10": 1.46, "optB88-vdW": 1.46, "BEEF-vdW": 1.46}, "one_density_is_within_0.05_eV_of_the_lowest_in_every_method": true, "energy_of_each_added_molecule_eV": {"from 1.46 to 2.91 per nm²": {"rev-vdW-DF2": -2.8}}, "note": "An added molecule's energy is a small difference between two layers, which magnifies their errors several times."}, "structure_of_one_layer": {"molecules_per_nm²": 4.37, "cell_Å": [[2.884, 11.854, 0.0], [-5.797, 0.0, 0.0], [0.0, 0.0, 42.0]], "atoms_Å": ["Ga -2.88 7.38 1.37 held", "Ga -0.05 4.48 1.37 held", "Ga 1.46 10.06 1.40 held", "Ga -4.38 1.80 1.40 held", "O -1.26 7.88 1.00 held", "O -1.66 3.98 1.00 held", "O 1.37 8.22 1.04 held", "O -4.30 3.64 1.04 held", "O -4.34 0.07 1.01 held", "O 1.42 11.79 1.01 held", "Ga -1.46 0.98 2.49 held", "Ga -1.47 10.88 2.49 held", "Ga -2.79 4.06 2.47 held", "Ga -0.13 7.80 2.47 held", "O 0.07 2.01 2.72 held", "O -2.99 9.85 2.72 held", "O -2.98 2.07 2.68 held", "O 0.05 9.79 2.68 held", "O 0.10 5.85 2.57 held", "O -3.03 6.01 2.57 held", "Ga -2.93 6.95 4.22", "Ga 0.01 4.91 4.20", "Ga 1.54 9.95 4.25", "Ga -4.45 1.91 4.25", "O -1.30 7.79 4.12", "O -1.63 4.07 4.11", "O 1.29 7.97 4.15", "O -4.22 3.89 4.14", "O -4.31 -0.02 4.14", "O -1.50 0.02 4.13", "Ga -1.44 1.04 5.67", "Ga -1.48 10.82 5.68", "Ga -2.78 4.06 5.67", "Ga -0.15 7.81 5.68", "O 0.16 1.95 5.76", "O -3.08 9.91 5.76", "O -3.01 2.07 5.69", "O 0.09 9.78 5.71", "O 0.06 5.91 5.74", "O -2.98 5.96 5.76", "Ga -2.98 6.88 7.40", "Ga 0.05 4.92 7.32", "Ga 1.46 9.96 7.27", "Ga -4.37 1.90 7.27", "O -1.39 7.82 7.25", "O -1.53 4.01 7.23", "O 1.29 7.98 7.27", "O -4.21 3.87 7.22", "O -1.38 11.82 7.25", "O -1.53 0.05 7.26", "Ga -1.52 1.10 8.77", "Ga -1.37 10.81 8.79", "Ga -2.70 4.03 8.74", "Ga -0.21 7.86 8.73", "O 0.16 1.79 8.76", "O -3.06 10.10 8.75", "O -3.00 2.16 8.71", "O 0.09 9.73 8.74", "O 0.20 6.01 8.86", "O -3.10 5.82 8.91", "O -1.67 0.18 10.45", "S -2.92 0.16 11.32", "O -3.11 1.35 12.09", "O -4.13 -0.12 10.45", "C -2.69 -1.24 12.39", "C -1.75 -0.93 13.54", "C -1.72 -2.09 14.54", "C -0.66 -1.90 15.61", "C -0.66 -3.00 16.68", "C 0.45 -2.82 17.71", "C 0.46 -3.87 18.81", "C 1.59 -3.67 19.82", "H -3.72 -1.48 12.72", "H -2.34 -2.06 11.75", "H -2.07 -0.00 14.05", "H -0.73 -0.75 13.15", "H -1.54 -3.04 14.00", "H -2.72 -2.19 15.01", "H -0.80 -0.92 16.10", "H 0.34 -1.86 15.13", "H -0.56 -3.99 16.19", "H -1.64 -3.01 17.19", "H 1.44 -2.83 17.19", "H 0.37 -1.81 18.17", "H -0.52 -3.85 19.34", "H 0.53 -4.88 18.36", "H 1.59 -4.45 20.60", "H 2.57 -3.70 19.32", "H 1.51 -2.69 20.32", "O -1.37 7.91 10.38", "S -2.64 8.11 11.17", "O -2.55 9.32 11.97", "O -3.83 8.13 10.28", "C -2.81 6.73 12.28", "C -1.93 6.95 13.51", "C -1.99 5.80 14.51", "C -0.94 5.99 15.61", "C -0.92 4.88 16.67", "C 0.20 5.07 17.69", "C 0.27 3.97 18.74", "C 1.41 4.19 19.75", "H -3.89 6.70 12.52", "H -2.56 5.83 11.71", "H -2.22 7.88 14.01", "H -0.89 7.07 13.17", "H -1.81 4.83 14.00", "H -3.00 5.73 14.96", "H -1.11 6.96 16.11", "H 0.06 6.06 15.14", "H -0.80 3.90 16.17", "H -1.90 4.84 17.19", "H 1.17 5.13 17.16", "H 0.08 6.05 18.19", "H -0.69 3.91 19.28", "H 0.40 2.99 18.24", "H 1.46 3.37 20.48", "H 2.38 4.24 19.23", "H 1.28 5.13 20.30", "O -0.12 5.37 11.73", "S -0.22 4.05 11.15", "O -1.48 3.79 10.37", "O 0.97 3.66 10.34", "C -0.30 2.86 12.48", "C 0.75 3.13 13.55", "C 0.82 1.99 14.56", "C 1.97 2.16 15.56", "C 2.06 1.01 16.57", "C 3.21 1.18 17.57", "C 3.29 0.06 18.61", "C 4.44 0.25 19.60", "H -1.33 2.89 12.87", "H -0.15 1.87 12.01", "H 0.51 4.08 14.06", "H 1.73 3.26 13.07", "H 0.95 1.03 14.02", "H -0.14 1.91 15.11", "H 1.86 3.12 16.10", "H 2.92 2.23 15.00", "H 2.18 0.05 16.03", "H 1.10 0.93 17.12", "H 4.17 1.25 17.02", "H 3.10 2.15 18.10", "H 2.33 -0.00 19.15", "H 3.40 -0.91 18.08", "H 4.50 -0.58 20.32", "H 5.41 0.31 19.07", "H 4.32 1.18 20.17", "H -3.39 9.49 9.46", "H 0.48 2.43 9.48", "H -4.57 5.92 9.11"]}, "run_times": ["rev-vdW-DF2 relaxation of a molecule in VASP, with the learned potential PET-MAD-S choosing the steps, 2 runs (30 atoms): 287 to 395 s each on 32 vCPUs (AMD EPYC).", "single points of a molecule in VASP, in rev-vdW-DF2, optB88-vdW, BEEF-vdW (30 atoms): 355 s on 32 vCPUs (AMD EPYC).", "single points of a molecule in VASP, in r²SCAN+rVV10 (30 atoms): 346 s on 32 vCPUs (AMD EPYC).", "search over packings with the learned potential PET-MAD-S and D3, 12 runs (84 to 150 atoms): 624 to 2,110 s each on 32 vCPUs (AMD EPYC, Intel Xeon).", "rev-vdW-DF2 relaxation in VASP, with the learned potential PET-MAD-S choosing the steps, 12 runs (60 to 150 atoms): 527 to 1,479 s each on 32 vCPUs (AMD EPYC, Intel Xeon).", "single points in VASP, in rev-vdW-DF2, optB88-vdW, BEEF-vdW, 4 runs (60 to 150 atoms): 964 to 2,016 s each on 32 vCPUs (AMD EPYC, Intel Xeon).", "single points in VASP, in r²SCAN+rVV10, 4 runs (60 to 150 atoms): 3,291 to 5,135 s each on 32 vCPUs (AMD EPYC, Intel Xeon).", "single points in VASP, in rev-vdW-DF2, with spin, 3 runs (90 to 150 atoms): 825 to 1,137 s each on 32 vCPUs (AMD EPYC).", "search over packings with the learned potential PET-MAD-S and D3, 6 runs (72 to 90 atoms): 344 to 866 s each on 16 vCPUs (AMD EPYC, Intel Xeon)."]}